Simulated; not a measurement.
{"property": "local vibrational modes of a defect", "host": "4H-SiC", "formula": "SiC", "defect": "S on a site of C paired with vanadium (V, which isn't a vacancy) on a site of Si", "symbol": "S_C–V_Si", "charge": "0", "space_group_of_the_host": "P6_3mc", "series": ["Local modes of S on a site of C paired with another defect, in 4H-SiC", "Local modes of S_C–V_Si in 4H-SiC, by charge", "Local modes of S_C–V_Si(0) across hosts"], "method": "Every value is calculated by DFT, and not measured, in the plane-wave PAW program VASP 6.6.1, and is in the meta-GGA r²SCAN unless it's under another method's name. The cell has 96 sites, on the lattice of r²SCAN in our DFT code, with one mean-value k-point, a cutoff of 500 eV and the PAW files C_GW_new, S_GW, Si and V_sv_GW. Each run began with a rough one in PBEsol. The form and spin that it starts from were the lowest at this charge in HSE06, in a search of many sites, shapes and spins in our DFT code, on an earlier build, in which this charge is stable for some Fermi levels. That leaves out states whose carrier spreads into the host's bands. Such a search misses a lower form in about 4% of cases. r²SCAN relaxed that start, and moved the light atom (S#1) by ±0.02 Å along three axes. The other force constants began as the perfect supercell's in r²SCAN, with guessed springs for new bonds. Those that a local mode needs were then calculated, by further moves along it, until at least 95% of it lay along calculated moves. That analysis is by our own code. To compare methods, the screened hybrid HSE06 and the GGAs PBEsol and RPBE were each set to relax the defect in that cell, and to move one light atom there along its stiffest axis. All keep that one lattice. Each method's own would change its values. There is no dispersion term, spin–orbit coupling, temperature or zero-point expansion of the lattice.", "lab_check": "For modes of heavier atoms, r²SCAN passed a check against 45 measured lines in semiconductors, with none in an oxide. It found no mode for one. Its harmonic values of the rest were 2.0% off on average and 9% at worst, and its changes between defects in one host were 8% off, with the right sign in 269 of the 270 that were over 3%. HSE06 was about 2% off, and PBEsol and RPBE 3 to 4% too low. Over both H and heavier atoms, 45 isotope shifts were 4.6% off. Most of the measured lines were read in abstracts, reviews and tables, and no mode in a gap of the host's bands was among them.", "known_error": "In 95 defects in oxides, nitrides and other crystals with wide gaps, a cell of about twice this size changed local modes by 0.5% on average and 2.6% at most, but for one that relaxed otherwise. A 2×2×2 k-mesh changed those of about 120 defects by 0.2% on average and 3% at most. Harder PAW files at 950 eV changed 115 defects' modes by 0.5% on average and 7% at most. Moving every atom changed three defects' by at most 0.2%. A mode near a band's edge can count as local in one cell and not in another, and one can be missed if it's weakly localised, above all in a gap, or if it lies mostly on a displaced neighbour. Under 1,000 cm⁻¹ HSE06's values, which come from its forces, are now and then rough. ", "definitions": "A local mode here lies outside the perfect crystal's phonon bands (over 1% above their top, or in a gap and 2.5% clear of them), and has at least 30% of its kinetic energy on the light atoms and their neighbours. The defect's other atoms may have modes of their own, which are given apart, and only where they were calculated and lie over 2% above the bands. The point group is that of the atoms within about 3 Å of the defect, to 0.05 Å. Modes that it makes degenerate are given as one, at their mean, since the cell's shape and its k-points can split them, and can lower the point group too. Wavenumbers are harmonic unless they're called anharmonic, and are for each element's commonest isotope. Whether a mode shows in infrared absorption or Raman scattering isn't calculated. A light atom's force constants and own wavenumbers are with every other atom held, along its three principal axes, and aren't lines of a spectrum. Its quartiles are those of the wavenumbers among which its kinetic energy along that axis is shared once all atoms move. Inside the host's bands these are rough, since they rest mostly on the perfect crystal's force constants, and are no sharp lines. A small v is a vacancy.", "structure_in_r²SCAN": {"shape": "One V lies 0.57 Å from a 4-fold site of Si, with 4 C at 2.00 to 2.49 Å and 1 S at 2.29 Å. One S lies on a 4-fold site of C, with 3 Si at 2.17 Å and 1 V at 2.29 Å. Those two atoms are 2.29 Å apart.", "point_group": "Cs, but within 0.15 Å of C3v", "atoms_Å": {"S#1": "0.000 0.000 0.000", "Si#2": "0.001 1.990 0.857", "Si#3": "-1.725 -0.997 0.852", "Si#4": "1.733 -1.001 0.848", "V#5": "-0.033 0.019 -2.288"}, "largest_force_left_eV/Å": 0.008}, "electrons_in_r²SCAN": {"net_spin_μB": 3, "moments_in_the_atoms'_spheres_μB": {"V#5": 1.73}, "least_gap_within_one_spin_at_the_k_point_eV": 0.39, "energies_of_other_net_spins_above_it_unrelaxed_eV": {"1 μB": 0.26, "5 μB": 2.8}}, "top_of_the_host's_phonon_bands_in_r²SCAN": "956 cm⁻¹, from the force constants of a perfect cell of 160 sites. Those lack the long-range field of the longest longitudinal optical waves, which may lie higher, or in a gap. Without that field a gap among the optical bands can also close, and a mode in it then isn't listed.", "local_modes": "In r²SCAN none was found about S#1, whose motion is shared among the host's own modes, or only weakly localised.", "light_atoms_in_r²SCAN": [{"atom": "S#1", "neighbours_Å": {"Si#3": 2.167, "Si#2": 2.167, "Si#4": 2.173, "V#5": 2.289}, "principal_axes": [{"axis": "-0.31 -0.95 0.03", "force_constant_eV/Å²": 19.6, "own_wavenumber_cm⁻¹": 408, "quartiles_cm⁻¹": [270, 360, 500]}, {"axis": "-0.94 0.31 -0.13", "force_constant_eV/Å²": 19.3, "own_wavenumber_cm⁻¹": 405, "quartiles_cm⁻¹": [260, 360, 520]}, {"axis": "-0.11 0.07 0.99", "force_constant_eV/Å²": 18.2, "own_wavenumber_cm⁻¹": 393, "quartiles_cm⁻¹": [260, 380, 450]}]}], "own_wavenumber_of_S#1_along_its_stiffest_axis": {"by_method_cm⁻¹": {"r²SCAN": 408, "HSE06": 410, "PBEsol": 388, "RPBE": 396}, "methods'_range_as_%_of_their_mean": 5.4}, "bonds_by_method_Å": {"mean from S#1 to Si#3, Si#2 and Si#4": {"r²SCAN": 2.169, "HSE06": 2.168, "PBEsol": 2.184, "RPBE": 2.178}}, "host_crystal": {"primitive_cell_Å": ["3.0779 0.0000 0.0000", "-1.5390 2.6655 0.0000", "0.0000 0.0000 10.0772"], "supercell_matrices": {"96 sites": [[4, 2, 0], [-2, 2, 0], [1, 2, 1]]}}, "run_times": ["r²SCAN relaxation, force constants and local modes, in VASP, in the small cell (96 atoms): 1,900 s on 16 vCPUs (Intel Xeon).", "HSE06 relaxation and displacements, in VASP, in the small cell (96 atoms): 4,508 s on 32 vCPUs (AMD EPYC).", "PBEsol relaxation and displacements, in VASP, in the small cell (96 atoms): 692 s on 16 vCPUs (AMD EPYC).", "RPBE relaxation and displacements, in VASP, in the small cell (96 atoms): 644 s on 16 vCPUs (AMD EPYC).", "r²SCAN single point at another spin, in VASP, in the small cell, 2 runs (96 atoms): 154 to 204 s each on 16 vCPUs (AMD EPYC, Intel Xeon)."]}